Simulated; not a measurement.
{"property": "local vibrational modes of a defect", "host": "bixbyite In₂O₃", "formula": "In2O3", "defect": "C on a site of O paired with Ge on a site of In", "symbol": "C_O–Ge_In", "charge": "+3", "space_group_of_the_host": "Ia-3", "series": ["Local modes of C on a site of O paired with another defect, in bixbyite In₂O₃", "Local modes of C_O–Ge_In in bixbyite In₂O₃, by charge", "Local modes of C_O–Ge_In(+3) across hosts"], "method": "Every value is calculated by DFT, and not measured, in the plane-wave PAW program VASP 6.6.1, and is in the meta-GGA r²SCAN unless it's under another method's name. The cell has 80 sites, on the lattice of r²SCAN in our DFT code, with one mean-value k-point, a cutoff of 500 eV and the PAW files C_GW_new, Ge_d, In_d and O_GW_new. Its charge has a uniform background, and its forces no correction for that. Each run began with a rough one in PBEsol, from neutral atoms, whose mismatch in charge can set off a BRMIX warning there. The form and spin that it starts from were the lowest at this charge in HSE06, in a search of many sites, shapes and spins in our DFT code, on an earlier build, in which this charge is stable for some Fermi levels. That leaves out states whose carrier spreads into the host's bands. Such a search misses a lower form in about 4% of cases. r²SCAN relaxed that start, and moved the light atom (C#1) by ±0.02 Å along three axes. The other force constants began as the perfect supercell's in r²SCAN, with guessed springs for new bonds. Those that a local mode needs were then calculated, by further moves along it, until at least 95% of it lay along calculated moves. That analysis is by our own code. To compare methods, the screened hybrid HSE06 and the GGAs PBEsol and RPBE were each set to relax the defect in that cell, and to move it there along the highest of those modes, up to three (only the highest of a degenerate set), allowing for a small change in their shape. All keep that one lattice. Each method's own would change its values. There is no dispersion term, spin–orbit coupling, temperature or zero-point expansion of the lattice.", "lab_check": "For modes of heavier atoms, r²SCAN passed a check against 45 measured lines in semiconductors, with none in an oxide. It found no mode for one. Its harmonic values of the rest were 2.0% off on average and 9% at worst, and its changes between defects in one host were 8% off, with the right sign in 269 of the 270 that were over 3%. HSE06 was about 2% off, and PBEsol and RPBE 3 to 4% too low. Over both H and heavier atoms, 45 isotope shifts were 4.6% off. Most of the measured lines were read in abstracts, reviews and tables, and no mode in a gap of the host's bands was among them.", "known_error": "In 95 defects in oxides, nitrides and other crystals with wide gaps, a cell of about twice this size changed local modes by 0.5% on average and 2.6% at most, but for one that relaxed otherwise. A 2×2×2 k-mesh changed those of about 120 defects by 0.2% on average and 3% at most. Harder PAW files at 950 eV changed 115 defects' modes by 0.5% on average and 7% at most. Moving every atom changed three defects' by at most 0.2%. A mode near a band's edge can count as local in one cell and not in another, and one can be missed if it's weakly localised, above all in a gap, or if it lies mostly on a displaced neighbour. Under 1,000 cm⁻¹ HSE06's values, which come from its forces, are now and then rough. ", "definitions": "A local mode here lies outside the perfect crystal's phonon bands (over 1% above their top, or in a gap and 2.5% clear of them), and has at least 30% of its kinetic energy on the light atoms and their neighbours. The defect's other atoms may have modes of their own, which are given apart, and only where they were calculated and lie over 2% above the bands. The point group is that of the atoms within about 3 Å of the defect, to 0.05 Å. Modes that it makes degenerate are given as one, at their mean, since the cell's shape and its k-points can split them, and can lower the point group too. Wavenumbers are harmonic unless they're called anharmonic, and are for each element's commonest isotope. Whether a mode shows in infrared absorption or Raman scattering isn't calculated. A light atom's force constants and own wavenumbers are with every other atom held, along its three principal axes, and aren't lines of a spectrum. Its quartiles are those of the wavenumbers among which its kinetic energy along that axis is shared once all atoms move. Inside the host's bands these are rough, since they rest mostly on the perfect crystal's force constants, and are no sharp lines. A small v is a vacancy.", "notes": ["The perfect host's force constants were calculated with the PAW file In_d_GW in place of In_d."], "structure_in_r²SCAN": {"shape": "One C lies between the sites, with 2 O at 1.28 to 1.29 Å and 1 Ge at 1.96 Å. One Ge lies 0.94 Å from a 6-fold site of In, with 2 O at 1.88 to 1.91 Å and 1 C at 1.96 Å. A 4-fold site of O is empty, 2.92 Å from the C and 1.68 Å from the Ge. Those two atoms are 1.96 Å apart.", "point_group": "C1", "atoms_Å": {"C#1": "0.000 0.000 0.000", "O#2": "-0.449 1.173 -0.250", "O#3": "-0.564 -0.993 -0.602", "Ge#4": "1.466 -0.500 1.207", "O#5": "0.084 -1.479 2.082"}, "largest_force_left_eV/Å": 0.006}, "electrons_in_r²SCAN": {"net_spin_μB": 0, "least_gap_within_one_spin_at_the_k_point_eV": 2.25, "energies_of_other_net_spins_above_it_unrelaxed_eV": {"2 μB": 2.33}}, "top_of_the_host's_phonon_bands_in_r²SCAN": "628 cm⁻¹, from the force constants of a perfect cell of 160 sites. Those lack the long-range field of the longest longitudinal optical waves, which may lie higher, or in a gap. Without that field a gap among the optical bands can also close, and a mode in it then isn't listed.", "local_modes": [{"r²SCAN_wavenumber_cm⁻¹": 1390, "degeneracy": 1, "lies": "121% above the host's phonon bands", "motion": "It mainly stretches O#2–C#1.", "shares_of_its_kinetic_energy": {"C#1": 0.67, "O#2": 0.32}, "moves_for_a_longest_of_1": {"C#1": "0.48 -0.80 0.36", "O#2": "-0.23 0.54 -0.13", "O#3": "-0.05 0.02 -0.05"}, "changes_of_bonds_with_those_moves": {"C#1–O#2": 1.57, "C#1–O#3": -0.21, "C#1–Ge#4": -0.81}, "direction_of_C#1's_move": "19° from a ⟨111⟩ direction", "isotopes_in_r²SCAN": [{"change": "¹³C in place of ¹²C at C#1", "wavenumber_cm⁻¹": 1354, "shift_cm⁻¹": -36.2}, {"change": "¹⁸O in place of ¹⁶O at O#2", "wavenumber_cm⁻¹": 1366, "shift_cm⁻¹": -24.5}], "by_method_cm⁻¹": {"r²SCAN": 1390, "HSE06": 1446, "PBEsol": 1380, "RPBE": 1370}, "methods'_range_as_%_of_their_mean": 5.4}, {"r²SCAN_wavenumber_cm⁻¹": 1317, "degeneracy": 1, "lies": "110% above the host's phonon bands", "motion": "It mainly stretches O#3–C#1.", "shares_of_its_kinetic_energy": {"C#1": 0.66, "O#3": 0.33}, "moves_for_a_longest_of_1": {"C#1": "0.55 0.62 0.56", "O#2": "-0.04 -0.02 -0.05", "O#3": "-0.30 -0.44 -0.31"}, "changes_of_bonds_with_those_moves": {"C#1–O#2": -0.26, "C#1–O#3": 1.59, "C#1–Ge#4": -0.62}, "direction_of_C#1's_move": "3° from a ⟨111⟩ direction", "isotopes_in_r²SCAN": [{"change": "¹³C in place of ¹²C at C#1", "wavenumber_cm⁻¹": 1283, "shift_cm⁻¹": -33.8}, {"change": "¹⁸O in place of ¹⁶O at O#3", "wavenumber_cm⁻¹": 1293, "shift_cm⁻¹": -24.1}], "by_method_cm⁻¹": {"r²SCAN": 1317, "HSE06": 1382, "PBEsol": 1310, "RPBE": 1289}, "methods'_range_as_%_of_their_mean": 7.0}, {"r²SCAN_wavenumber_cm⁻¹": 839, "degeneracy": 1, "lies": "34% above the host's phonon bands", "shares_of_its_kinetic_energy": {"O#3": 0.42, "O#2": 0.39, "C#1": 0.18}, "moves_for_a_longest_of_1": {"C#1": "-0.53 0.15 -0.52", "O#2": "0.08 0.94 0.22", "O#3": "0.10 -0.99 -0.01", "Ge#4": "0.05 -0.02 0.04"}, "changes_of_bonds_with_those_moves": {"C#1–O#2": 0.37, "C#1–O#3": 0.36, "C#1–Ge#4": 0.82}, "isotopes_in_r²SCAN": [{"change": "¹³C in place of ¹²C at C#1", "wavenumber_cm⁻¹": 833, "shift_cm⁻¹": -6.3}], "by_method_cm⁻¹": {"r²SCAN": 839, "HSE06": 854, "PBEsol": 816, "RPBE": 816}, "methods'_range_as_%_of_their_mean": 4.6}, {"r²SCAN_wavenumber_cm⁻¹": 670, "degeneracy": 1, "lies": "7% above the host's phonon bands", "shares_of_its_kinetic_energy": {"C#1": 0.56, "O#5": 0.15, "O#2": 0.12, "O#3": 0.06}, "moves_for_a_longest_of_1": {"C#1": "0.65 0.12 -0.75", "O#2": "-0.34 -0.02 0.21", "O#3": "-0.19 0.04 0.22", "O#5": "-0.14 -0.32 0.29"}, "direction_of_C#1's_move": "8° from a ⟨110⟩ direction", "isotopes_in_r²SCAN": [{"change": "¹³C in place of ¹²C at C#1", "wavenumber_cm⁻¹": 657, "shift_cm⁻¹": -12.6}]}], "light_atoms_in_r²SCAN": [{"atom": "C#1", "neighbours_Å": {"O#2": 1.281, "O#3": 1.291, "Ge#4": 1.964}, "principal_axes": [{"axis": "0.56 -0.70 0.45", "force_constant_eV/Å²": 61.6, "own_wavenumber_cm⁻¹": 1181, "quartiles_cm⁻¹": [840, 1390, 1390]}, {"axis": "0.49 0.72 0.50", "force_constant_eV/Å²": 53.9, "own_wavenumber_cm⁻¹": 1105, "quartiles_cm⁻¹": [470, 1320, 1320]}, {"axis": "0.67 0.06 -0.74", "force_constant_eV/Å²": 14.8, "own_wavenumber_cm⁻¹": 579, "quartiles_cm⁻¹": [440, 670, 670]}]}], "bonds_by_method_Å": {"mean from C#1 to O#2 and O#3": {"r²SCAN": 1.286, "HSE06": 1.277, "PBEsol": 1.288, "RPBE": 1.294}}, "host_crystal": {"primitive_cell_Å": ["5.0785 5.0785 5.0785", "5.0785 -5.0785 -5.0785", "-5.0785 5.0785 -5.0785"], "supercell_matrices": {"80 sites": [[1, 0, 1], [0, 1, 1], [-1, -1, 0]]}}, "run_times": ["r²SCAN relaxation, force constants and local modes, in VASP, in the small cell (80 atoms): 4,316 s on 16 vCPUs (AMD EPYC).", "HSE06 relaxation and displacements, in VASP, in the small cell (80 atoms): 2,977 s on 32 vCPUs (AMD EPYC).", "PBEsol relaxation and displacements, in VASP, in the small cell (80 atoms): 1,147 s on 16 vCPUs (AMD EPYC).", "RPBE relaxation and displacements, in VASP, in the small cell (80 atoms): 861 s on 16 vCPUs (AMD EPYC).", "r²SCAN single point at another spin, in VASP, in the small cell (80 atoms): 261 s on 16 vCPUs (AMD EPYC)."]}